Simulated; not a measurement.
{"formula": "ZnSnTeO6", "space_group": "P321", "property": "dielectric response", "method": {"name": "r²SCAN perturbation theory, at 0 K", "program": "dft", "known_error": "In our tests against measurements, in r²SCAN, electronic permittivities of main-group and closed-shell compounds were typically 4% too high (65 crystals), and static ones under 20 were 4% off (85, mostly measured at room temperature)."}, "notes": ["The indices and the reflectance, at normal incidence, hold well below the gap and above the vibrations, and the polarisability is by Clausius and Mossotti's relation. A single permittivity is a mean over directions, and the single index and the reflectance follow from the mean electronic permittivity. The principal indices are listed lowest first, and the birefringence is their spread.", "Tensors have x along a and y in the plane of a and b, and a Born tensor is that of the atom at its site's listed position, with a row for each direction of the field. An element's sites are numbered in the structure's order.", "The listed frequencies are harmonic, at Γ and transverse, with each degenerate set given once. Stability away from Γ wasn't calculated.", "The static permittivity is for a cell that keeps its shape, so it leaves out any part from a piezoelectric strain.", "The values leave out spin–orbit coupling.", "The remaining notes are on the crystal's structure and ground state.", "The gap of an oxide of Zn, Cd, In or tetravalent Sn in r²SCAN is often half the real one."], "structure": {"cell": {"a": 8.767, "c": 4.685}, "sites": [["Zn", "3e", 0.3701, 0, 0], ["Sn", "3f", 0.6986, 0, 0.5], ["Te", "1a", 0, 0, 0], ["Te", "2d", "1/3", "2/3", 0.4872], ["O", "6g", 0.0935, 0.2097, 0.2259], ["O", "6g", 0.1225, 0.5852, 0.2623], ["O", "6g", 0.2217, 0.4543, 0.7167]], "relaxed_in": "r²SCAN", "starting_structure": "a guess, made by putting other elements into another crystal's structure, and relaxing or resizing it with learned potentials"}, "values": {"static_permittivity": 12.1, "electronic_permittivity": 4.02, "ionic_permittivity": 8.04, "refractive_index": 2.0, "principal_refractive_indices": [1.947, 2.033, 2.033], "birefringence": 0.085, "reflectance_below_the_gap": 0.112, "electronic_polarisability_Å3_per_formula_unit": 12.4, "static_permittivity_tensor": [[12.1, 0, 0], [0, 12.1, 0], [0, 0, 12.0]], "electronic_permittivity_tensor": [[4.13, 0, 0], [0, 4.13, 0], [0, 0, 3.79]], "born_charges_e": [{"site": "Zn", "mean": 2.63, "tensor": [[2.56, 0, 0], [0, 2.58, 0.03], [0, 0.23, 2.75]]}, {"site": "Sn", "mean": 4.18, "tensor": [[4.56, 0, 0], [0, 4.36, 0.06], [0, 0.64, 3.63]]}, {"site": "Te1", "mean": 5.29, "tensor": [[5.24, 0, 0], [0, 5.24, 0], [0, 0, 5.39]]}, {"site": "Te2", "mean": 4.91, "tensor": [[5.4, -0.19, 0], [0.19, 5.4, 0], [0, 0, 3.94]]}, {"site": "O1", "mean": -2.06, "tensor": [[-1.82, -0.13, -0.52], [-0.15, -2.27, -0.59], [-0.51, -0.59, -2.07]]}, {"site": "O2", "mean": -1.93, "tensor": [[-2.38, -0.05, -0.12], [-0.12, -1.75, -0.48], [-0.15, -0.49, -1.67]]}, {"site": "O3", "mean": -1.94, "tensor": [[-1.8, 0.28, 0.37], [0.17, -2.35, 0.35], [0.38, 0.37, -1.65]]}], "infrared_active_frequencies_cm-1": [106, 109, 116, 118, 136, 150, 150, 161, 165, 182, 212, 213, 240, 262, 291, 299, 302, 317, 321, 327, 336, 370, 391, 443, 472, 497, 502, 522, 538, 583, 596, 609, 614, 629, 659, 680, 691, 700, 702, 757], "permittivity_that_each_adds": [0.1, 0.07, 0.36, 0.23, 0.0, 1.33, 0.14, 0.01, 0.61, 0.53, 0.04, 0.03, 0.72, 0.0, 0.0, 0.15, 0.21, 0.22, 0.27, 0.34, 0.0, 0.19, 0.07, 0.28, 0.67, 0.03, 0.29, 0.01, 0.41, 0.21, 0.07, 0.05, 0.09, 0.01, 0.09, 0.11, 0.0, 0.02, 0.0, 0.05], "other_optical_frequencies_cm-1": [116, 136, 226, 262, 351, 394, 475, 498, 600, 626, 698, 794], "highest_polar_longitudinal_frequency_cm-1": 778}, "ground_state": {"method": "r²SCAN", "program": "dft", "energy_above_hull_meV_per_atom": 0, "magnetic_order": "none"}, "notes_on_the_results": {"notes": ["Of the 8.04 that the ions add to the mean permittivity, 1.33 comes from the vibration at 150 cm⁻¹ (kinetic energy 54% Zn, 21% O and 19% Te), 0.72 from that at 240 cm⁻¹ (64% O and 26% Sn) and 0.67 from that at 472 cm⁻¹ (89% O and 11% Te). The lowest vibration that adds 0.1 or more is at 116 cm⁻¹ (63% Zn, 20% Te and 12% Sn), and adds 0.36. The polar vibrations' mean frequency, weighted by what each adds and taken over inverse squares, is 204 cm⁻¹.", "The lowest optical vibration's kinetic energy is 49% Te, 21% Sn, 18% Zn and 12% O, and the highest one's 98% O."]}, "run_times": {"this_property": ["r²SCAN DFPT Γ-point phonons, permittivity and Born charges with their ground state (27 atoms, 45 k-points, further k-points of its own for the field's response): 4.4 min on 16 vCPUs (Intel Xeon)."]}}